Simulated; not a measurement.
{"material": "Fm-3m MgO(100) on Pnma LaYO₃(100)", "family": "junctions of semiconductors and insulators", "design": {"substrate": "LaYO3", "film": "MgO", "fit": 1}, "method": "One abrupt interface between two stoichiometric slabs in vacuum, at 0 K, with the film strained to the substrate. Indices are on the axes of each space group's standard setting. Each crystal was relaxed beforehand in r²SCAN+rVV10 in VASP. The learned potential PET-MAD ranked its faces and endings, and with D3 chose the arrangement, and but for magnetic metals and some other magnets set the film's thinning and inner displacements and each slab's far face, which DFT holds as they are. r²SCAN+rVV10 in our DFT code (PAW, 480 eV, dipole correction) relaxed up to 6 Å on each side of the interface, and the same atoms of each slab alone, for up to three pairs of endings. The values are those of the pair with the highest work of separation less the cost of its two cuts, which is the potential's less what the bare slabs gain in DFT. Band edges are those of the unstrained bulk crystals in HSE06, plus any spin–orbit shift from r²SCAN in VASP, lined up by the atoms' potentials in each slab's middle, and followed to the interface along any field there.", "check_against_measurements": {"summary": "The valence offsets were compared with published measurements on 103 pairs, whatever face was measured, and the conduction offsets on 40, many of them derived from measured gaps. They were 0.91 and 0.93 eV off (root mean square). Half of the valence offsets were within 0.38 eV, but 19 missed by over 1 eV, and the worst by 3.9 eV. Sorted afterwards, those with a face that is said to be made neutral by a partly filled plane, or with a warning of a field, did no better than predicting no change, and those with a gap of over 6 eV were about 1.2 eV off. The work and the dipole are unchecked. About a fifth of the library was added after this comparison: most of its magnets, ordered alloys and semimetals, every crystal of over 24 atoms, and those with Pr, Nd or a noble gas.", "properties": {"valence offset": {"bar": "missed, with a mean error in a change of 0.92 eV, against a bar of 0.35 and 1.76 for predicting no change", "least_change_taken_as_resolved": "0.95 eV"}, "conduction offset": {"bar": "missed, with a mean error in a change of 0.70 eV, against a bar of 0.35 and 1.42 for predicting no change", "least_change_taken_as_resolved": "0.95 eV"}}}, "known_limit": "Our DFT code often warns that a k-mesh, which is shifted off Γ, lacks the crystal's symmetry. For 107 bulk crystals with that warning, the HSE06 gaps were within 0.1 eV of VASP's. Its effect on the slabs is untested.", "warnings": ["Nothing tests how far the two crystals would react in time, or whether this interface could be grown. Other faces, endings or oxygen contents can give very different values."], "substrate": {"formula": "LaYO3", "space_group": "Pnma", "lattice_lengths_A": [6.075, 8.487, 5.868], "face": "(100)", "cells_in_the_ending": 1, "outer_planes_before_relaxing": "O₂, LaO at 0.8 Å, Y₂ at 1.2 Å, LaO at 1.5 Å", "on_the_relaxed_bare_face": "each element's outermost atom lies at a depth of 0.0 Å for O, 0.7 Å for La and 0.8 Å for Y", "hse06_gap_eV": 6.36, "r2scan_rvv10_gap_without_spin_orbit_coupling_eV": 4.99, "spin_orbit_coupling_included": true, "bare_ionisation_energy_eV": 6.53, "bare_electron_affinity_eV": 0.17}, "film": {"formula": "MgO", "space_group": "Fm-3m", "lattice_lengths_A": [4.185, 4.185, 4.185], "face": "(100)", "cells_in_the_ending": 1, "outer_planes_before_relaxing": "MgO, MgO at 2.1 Å", "on_the_relaxed_bare_face": "each element's outermost atom lies at a depth of 0.0 Å for O and 0.0 Å for Mg", "note": "The lattice lengths are the unstrained crystal's, and the bare levels the strained film's.", "hse06_gap_eV": 6.69, "r2scan_rvv10_gap_without_spin_orbit_coupling_eV": 5.78, "spin_orbit_coupling_included": false, "bare_ionisation_energy_eV": 6.19, "bare_electron_affinity_eV": -0.5}, "fit": "6 cells of MgO(100) on 1 of LaYO₃(100), with [011] along [001], in 49.8 Å² and 168 atoms; the film is strained by −0.9% and −4.4% in the plane and +1.7% along its normal", "values": {"valence_offset_eV": 0.3, "conduction_offset_eV": 0.63, "work_of_separation_J_per_m2": 0.86, "shortest_distance_across_A": 2.07, "interface_dipole_eV": -0.04, "alignment": "staggered (type II), with the lower conduction edge in LaYO₃ and the higher valence edge in MgO"}, "standard_errors": {}, "definitions": {"valence_offset_eV": "The film's valence edge less the substrate's.", "conduction_offset_eV": "The film's conduction edge less the substrate's.", "work_of_separation_J_per_m2": "The energy to part the interface into two relaxed slabs, with the film still strained.", "shortest_distance_across_A": "The shortest distance between an atom of the substrate and one of the film.", "interface_dipole_eV": "How far joining raises the film's levels against the substrate's, from where a common vacuum level puts them."}, "search": ["the learned potential PET-MAD, with D3's dispersion, relaxed 32 placings, and has a work of separation of 1.04 J/m² for this one", "LaYO₃ ends, before relaxing and in one cell of its face, in O₂, LaO at 0.8 Å, Y₂ at 1.2 Å, LaO at 1.5 Å", "MgO ends, before relaxing and in one cell of its face, in MgO, MgO at 2.1 Å"], "other_endings": [], "bonding": "shortest distance across 2.07 Å (Mg–O, the film's atom first); contacts within 1.17 times their covalent radii and 0.7 Å of both atoms' shortest: Mg–O 4.0 per nm² at 2.07 Å, O–La 4.0 per nm² at 3.19 Å, Mg–La 4.0 per nm² at 3.20–3.56 Å, Mg–Y 4.0 per nm² at 3.47 Å", "structure": {"cell_A": [[5.868, 0.0, 0.0], [0.0, 8.487, 0.0], [0.0, 0.0, 50.4]], "symbols": "O O O La Y Y La O O O O O O La Y Y La O O O O O O La Y Y La O O O O O O La Y Y La O O O O O O La Y Y La O O O O O O La Y Y La O O O Mg O Mg O Mg O Mg O Mg O Mg O Mg O Mg O Mg O Mg O Mg O Mg O Mg O Mg O Mg O Mg O Mg O Mg O Mg O Mg O Mg O Mg O Mg O Mg O Mg O Mg O Mg O Mg O Mg O Mg O Mg O Mg O Mg O Mg O Mg O Mg O Mg O Mg O Mg O Mg O Mg O Mg O Mg O Mg O Mg O Mg O Mg O Mg O Mg O Mg O Mg O Mg O Mg O Mg O", "substrate_atoms": 60, "positions_from_the_learned_potential_A": [[5.12, 4.11, 7.13], [5.12, 0.13, 7.13], [2.28, 2.12, 7.59], [5.82, 6.36, 7.78], [3.1, 0.1, 7.99], [3.1, 4.14, 7.99], [0.06, 2.12, 8.08], [3.57, 6.36, 8.2], [1.27, 4.88, 9.15], [1.27, 7.86, 9.15], [4.01, 3.69, 9.86], [4.01, 0.55, 9.86], [0.77, 2.12, 10.54], [2.8, 6.37, 10.62], [0.03, 0.01, 10.94], [0.03, 4.23, 10.94], [3.02, 2.12, 11.3], [5.15, 6.37, 11.24], [1.81, 4.83, 12.15], [1.81, 7.9, 12.15], [4.74, 3.66, 12.83], [4.74, 0.59, 12.83], [2.17, 2.12, 13.64], [0.09, 6.37, 13.7], [2.93, 0.0, 14.01], [2.93, 4.24, 14.01], [5.77, 2.12, 14.31], [3.7, 6.37, 14.37], [1.13, 4.83, 15.18], [1.13, 7.9, 15.18], [4.06, 3.66, 15.86], [4.06, 0.59, 15.86], [0.76, 2.12, 16.68], [2.84, 6.37, 16.74], [0.0, 0.0, 17.04], [0.0, 4.24, 17.04], [3.03, 2.12, 17.34], [5.1, 6.37, 17.41], [1.81, 4.83, 18.22], [1.81, 7.9, 18.22], [4.74, 3.66, 18.9], [4.74, 0.59, 18.9], [2.19, 2.12, 19.8], [0.08, 6.36, 19.72], [2.95, 8.48, 20.08], [2.94, 4.25, 20.08], [5.75, 2.13, 20.4], [3.68, 6.36, 20.46], [1.04, 4.75, 21.17], [1.06, 7.95, 21.19], [4.11, 3.61, 21.96], [4.11, 0.62, 21.96], [0.67, 2.12, 22.85], [2.97, 6.37, 22.85], [0.12, 8.39, 23.05], [0.12, 4.34, 23.05], [2.9, 2.12, 23.3], [5.18, 6.36, 23.42], [2.08, 4.54, 23.96], [2.08, 8.19, 23.96], [4.83, 7.78, 43.26], [0.42, 6.37, 43.27], [0.42, 6.37, 41.14], [4.83, 7.78, 41.12], [1.89, 4.95, 39.02], [0.43, 6.37, 39.0], [0.43, 6.37, 36.89], [4.83, 4.95, 36.89], [4.83, 7.78, 34.76], [0.43, 6.37, 34.76], [0.43, 6.37, 32.63], [1.89, 7.78, 32.63], [4.83, 7.77, 30.5], [0.43, 6.37, 30.53], [0.47, 6.37, 28.32], [4.82, 7.78, 28.39], [4.82, 7.76, 26.29], [0.44, 6.37, 26.26], [4.83, 4.95, 43.26], [0.42, 3.54, 43.27], [0.42, 3.54, 41.14], [4.83, 4.95, 41.12], [1.89, 2.12, 39.02], [0.43, 3.54, 39.0], [0.43, 3.54, 36.89], [4.83, 2.12, 36.89], [4.83, 4.95, 34.76], [0.43, 3.54, 34.76], [0.43, 3.54, 32.63], [1.89, 4.95, 32.63], [4.82, 4.96, 30.5], [0.42, 3.54, 30.53], [0.43, 3.57, 28.39], [4.82, 4.96, 28.39], [4.82, 4.98, 26.29], [0.39, 3.53, 26.2], [4.83, 2.12, 43.26], [0.42, 0.71, 43.27], [0.42, 0.71, 41.14], [4.83, 2.12, 41.12], [1.89, 7.78, 39.02], [0.43, 0.71, 39.0], [0.43, 0.71, 36.89], [4.83, 7.78, 36.89], [4.83, 2.12, 34.76], [0.43, 0.71, 34.76], [0.43, 0.71, 32.63], [1.89, 2.12, 32.63], [4.83, 2.12, 30.51], [0.42, 0.71, 30.53], [0.43, 0.68, 28.39], [4.83, 2.12, 28.42], [4.84, 2.12, 26.37], [0.39, 0.71, 26.21], [1.89, 7.78, 43.26], [3.36, 6.37, 43.27], [3.36, 6.37, 41.14], [1.89, 7.78, 41.12], [4.83, 4.95, 39.02], [3.36, 6.37, 39.0], [3.36, 6.37, 36.89], [1.89, 4.95, 36.89], [1.89, 7.78, 34.76], [3.36, 6.37, 34.76], [3.36, 6.37, 32.63], [4.83, 7.78, 32.63], [1.89, 7.77, 30.5], [3.36, 6.37, 30.53], [3.32, 6.37, 28.33], [1.9, 7.79, 28.42], [1.91, 7.81, 25.96], [3.37, 6.36, 26.21], [1.89, 4.95, 43.26], [3.36, 3.54, 43.27], [3.36, 3.54, 41.14], [1.89, 4.95, 41.12], [4.83, 2.12, 39.02], [3.36, 3.54, 39.0], [3.36, 3.54, 36.89], [1.89, 2.12, 36.89], [1.89, 4.95, 34.76], [3.36, 3.54, 34.76], [3.36, 3.54, 32.63], [4.83, 4.95, 32.63], [1.89, 4.96, 30.5], [3.36, 3.54, 30.52], [3.35, 3.55, 28.38], [1.9, 4.94, 28.42], [1.91, 4.93, 25.95], [3.38, 3.49, 26.24], [1.89, 2.12, 43.26], [3.36, 0.71, 43.27], [3.36, 0.71, 41.14], [1.89, 2.12, 41.12], [4.83, 7.78, 39.02], [3.36, 0.71, 39.0], [3.36, 0.71, 36.89], [1.89, 7.78, 36.89], [1.89, 2.12, 34.76], [3.36, 0.71, 34.76], [3.36, 0.71, 32.63], [4.83, 2.12, 32.63], [1.89, 2.12, 30.51], [3.36, 0.71, 30.52], [3.35, 0.69, 28.39], [1.88, 2.12, 28.41], [1.86, 2.12, 26.38], [3.38, 0.76, 26.24]], "relaxed_positions_A": [[5.12, 4.11, 7.13], [5.12, 0.13, 7.13], [2.28, 2.12, 7.59], [5.82, 6.36, 7.78], [3.1, 0.1, 7.99], [3.1, 4.14, 7.99], [0.06, 2.12, 8.08], [3.57, 6.36, 8.2], [1.27, 4.88, 9.15], [1.27, 7.86, 9.15], [4.01, 3.69, 9.86], [4.01, 0.55, 9.86], [0.77, 2.12, 10.54], [2.8, 6.37, 10.62], [0.03, 0.01, 10.94], [0.03, 4.23, 10.94], [3.02, 2.12, 11.3], [5.15, 6.37, 11.24], [1.81, 4.83, 12.15], [1.81, 7.9, 12.15], [4.74, 3.66, 12.83], [4.74, 0.59, 12.83], [2.17, 2.12, 13.64], [0.09, 6.37, 13.7], [2.93, 0.0, 14.01], [2.93, 4.24, 14.01], [5.77, 2.12, 14.31], [3.7, 6.37, 14.37], [1.13, 4.83, 15.18], [1.13, 7.9, 15.18], [4.06, 3.66, 15.86], [4.06, 0.59, 15.86], [0.76, 2.12, 16.68], [2.84, 6.37, 16.74], [0.0, 0.0, 17.04], [0.0, 4.24, 17.04], [3.03, 2.12, 17.34], [5.1, 6.37, 17.41], [1.81, 4.83, 18.22], [1.81, 7.9, 18.22], [4.74, 3.66, 18.9], [4.74, 0.59, 18.9], [2.2, 2.12, 19.77], [0.08, 6.36, 19.76], [2.95, 8.49, 20.09], [2.95, 4.24, 20.09], [5.76, 2.12, 20.42], [3.68, 6.36, 20.43], [1.05, 4.73, 21.18], [1.06, 7.98, 21.19], [4.14, 3.61, 21.95], [4.14, 0.63, 21.95], [0.7, 2.12, 22.84], [2.98, 6.37, 22.85], [0.13, 8.41, 23.08], [0.13, 4.32, 23.09], [2.93, 2.12, 23.34], [5.2, 6.36, 23.36], [2.1, 4.54, 23.93], [2.1, 8.19, 23.93], [4.82, 7.78, 43.26], [0.42, 6.37, 43.27], [0.42, 6.37, 41.14], [4.82, 7.78, 41.12], [1.89, 4.95, 39.02], [0.42, 6.37, 39.0], [0.42, 6.37, 36.89], [4.82, 4.95, 36.89], [4.82, 7.78, 34.76], [0.42, 6.37, 34.76], [0.42, 6.37, 32.63], [1.89, 7.78, 32.63], [4.82, 7.77, 30.49], [0.42, 6.37, 30.49], [0.46, 6.37, 28.31], [4.82, 7.78, 28.35], [4.82, 7.76, 26.28], [0.43, 6.37, 26.22], [4.82, 4.95, 43.26], [0.42, 3.54, 43.27], [0.42, 3.54, 41.14], [4.82, 4.95, 41.12], [1.89, 2.12, 39.02], [0.42, 3.54, 39.0], [0.42, 3.54, 36.89], [4.82, 2.12, 36.89], [4.82, 4.95, 34.76], [0.42, 3.54, 34.76], [0.42, 3.54, 32.63], [1.89, 4.95, 32.63], [4.82, 4.96, 30.49], [0.42, 3.54, 30.5], [0.42, 3.57, 28.39], [4.82, 4.95, 28.35], [4.82, 4.98, 26.28], [0.38, 3.53, 26.12], [4.82, 2.12, 43.26], [0.42, 0.71, 43.27], [0.42, 0.71, 41.14], [4.82, 2.12, 41.12], [1.89, 7.78, 39.02], [0.42, 0.71, 39.0], [0.42, 0.71, 36.89], [4.82, 7.78, 36.89], [4.82, 2.12, 34.76], [0.42, 0.71, 34.76], [0.42, 0.71, 32.63], [1.89, 2.12, 32.63], [4.82, 2.12, 30.51], [0.42, 0.71, 30.5], [0.42, 0.68, 28.39], [4.83, 2.12, 28.38], [4.83, 2.12, 26.34], [0.38, 0.71, 26.13], [1.88, 7.78, 43.26], [3.35, 6.37, 43.27], [3.35, 6.37, 41.14], [1.88, 7.78, 41.12], [4.82, 4.95, 39.02], [3.35, 6.37, 39.0], [3.35, 6.37, 36.89], [1.89, 4.95, 36.89], [1.89, 7.78, 34.76], [3.35, 6.37, 34.76], [3.35, 6.37, 32.63], [4.82, 7.78, 32.63], [1.89, 7.77, 30.5], [3.35, 6.37, 30.5], [3.32, 6.37, 28.32], [1.89, 7.8, 28.37], [1.91, 7.8, 25.95], [3.37, 6.37, 26.16], [1.88, 4.95, 43.26], [3.35, 3.54, 43.27], [3.35, 3.54, 41.14], [1.88, 4.95, 41.12], [4.82, 2.12, 39.02], [3.35, 3.54, 39.0], [3.35, 3.54, 36.89], [1.89, 2.12, 36.89], [1.89, 4.95, 34.76], [3.35, 3.54, 34.76], [3.35, 3.54, 32.63], [4.82, 4.95, 32.63], [1.89, 4.96, 30.5], [3.35, 3.53, 30.5], [3.35, 3.55, 28.37], [1.89, 4.94, 28.37], [1.91, 4.93, 25.95], [3.38, 3.48, 26.19], [1.88, 2.12, 43.26], [3.35, 0.71, 43.27], [3.35, 0.71, 41.14], [1.88, 2.12, 41.12], [4.82, 7.78, 39.02], [3.35, 0.71, 39.0], [3.35, 0.71, 36.89], [1.89, 7.78, 36.89], [1.89, 2.12, 34.76], [3.35, 0.71, 34.76], [3.35, 0.71, 32.63], [4.82, 2.12, 32.63], [1.89, 2.12, 30.51], [3.35, 0.71, 30.5], [3.35, 0.69, 28.37], [1.87, 2.12, 28.37], [1.85, 2.12, 26.36], [3.38, 0.76, 26.19]], "largest_force_eV_per_A": 0.064}, "run_times": ["structure search with the learned potential PET-MAD and D3 (168 atoms): 174 s on 16 vCPUs (Intel Xeon).", "r²SCAN+rVV10 potentials and edges of a bulk crystal in our DFT code, 2 runs (2 to 20 atoms): 6 to 8 s each on 16 vCPUs (AMD EPYC, Intel Xeon).", "HSE06 band edges of a bulk crystal in our DFT code (20 atoms): 29 s on 60 vCPUs (AMD EPYC).", "HSE06 band edges of a bulk crystal in our DFT code (2 atoms): 4 s on 16 vCPUs (AMD EPYC).", "r²SCAN+rVV10 relaxation of a slab in our DFT code, 3 runs (60 to 168 atoms): 56 to 345 s each on 16 vCPUs (AMD EPYC, Intel Xeon).", "r²SCAN+rVV10 single point of a slab in our DFT code, 3 runs (60 to 168 atoms): 33 to 219 s each on 16 vCPUs (AMD EPYC)."]}